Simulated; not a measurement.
{"material": "amorphous As₅₂Se₄₈", "family": "chalcogenide glasses", "design": {"Ge": 0, "As": 52, "Sb": 0, "Si": 0, "Ga": 0, "chalcogens": {"Se": 100}}, "nominal_atomic_percent": {"As": 52, "Se": 48.0}, "method": "One small cell of this glass, which a learned potential quenched from the melt. r²SCAN-D3 in the DFT code relaxed the atoms without spin, in a cell whose volume the potential had set, and HSE06 was run on the result. A gap lies between a cell's highest filled and lowest empty levels at Γ. The gap without tail states leaves about four orbitals per hundred atoms out of each band. The formation energy is from the elements' crystals, with no correction. The quench is many orders of magnitude faster than any real melt's, and the glass has no hydrogen or pores, so a deposited film may be denser or lighter. This composition may crystallise or unmix when it is really melted. In tests r²SCAN-D3 lowered the potential's resting cells by 20 to 75 meV/atom, so the potential's structures are approximate.", "check_against_measurements": "None of these values has been checked against measurements.", "atoms_in_the_cell": {"As": 42, "Se": 39}, "shows_crystalline_order": false, "formation_energy_ev_per_atom": -0.002, "r2scan_gap_ev": 1.159, "r2scan_gap_without_tail_states_ev": 1.558, "hse06_gap_ev": 1.599, "hse06_gap_without_tail_states_ev": 2.046, "relaxation": {"converged": true, "steps": 23, "energy_change_ev": -1.993, "largest_force_left_ev_per_angstrom": 0.05}, "structure_from_the_learned_potential": {"cubic_cell_side_angstrom": 13.418, "positions_angstrom": {"As": [[2.835, 3.825, 0.492], [1.345, 4.262, 11.951], [9.329, 5.658, 3.082], [10.172, 8.53, 0.81], [7.434, 13.148, 8.845], [0.914, 11.889, 7.375], [9.114, 2.864, 10.319], [11.833, 7.398, 5.08], [8.081, 9.481, 1.812], [9.406, 0.942, 11.912], [5.407, 5.486, 7.122], [2.732, 3.413, 10.043], [2.131, 6.63, 11.987], [0.291, 0.447, 1.751], [6.156, 12.472, 4.018], [11.395, 10.607, 1.556], [12.521, 2.873, 10.122], [7.563, 6.888, 11.603], [13.392, 8.221, 10.17], [4.705, 8.754, 10.483], [9.655, 2.315, 2.297], [3.814, 5.828, 3.898], [0.007, 9.544, 2.578], [3.754, 0.078, 9.1], [11.403, 5.942, 9.202], [11.59, 9.644, 9.03], [4.316, 10.93, 6.724], [13.054, 9.787, 7.011], [7.383, 10.256, 12.966], [7.738, 3.663, 13.319], [0.766, 9.264, 0.204], [6.923, 2.101, 9.442], [2.683, 0.432, 1.072], [10.649, 12.323, 6.833], [11.762, 10.885, 5.176], [2.036, 8.137, 5.503], [5.917, 8.219, 12.903], [3.141, 11.588, 2.057], [7.409, 2.892, 7.133], [7.959, 3.631, 3.608], [9.265, 0.453, 5.34], [1.056, 2.183, 3.424]], "Se": [[3.342, 1.49, 3.14], [2.303, 5.749, 5.788], [6.79, 8.044, 9.602], [3.472, 1.396, 11.119], [12.702, 11.071, 13.006], [3.672, 6.611, 10.15], [12.675, 1.918, 0.125], [7.218, 1.325, 12.842], [0.961, 2.556, 8.613], [12.673, 0.226, 6.897], [11.873, 6.817, 11.4], [3.222, 8.139, 3.414], [2.01, 11.867, 9.575], [3.62, 8.671, 7.263], [2.891, 10.391, 13.407], [7.733, 5.174, 7.816], [1.099, 4.211, 2.115], [5.879, 10.298, 4.991], [5.56, 12.141, 9.981], [5.084, 3.164, 6.546], [6.307, 4.785, 11.693], [10.134, 7.855, 8.357], [0.199, 6.564, 8.429], [9.452, 9.373, 12.09], [9.049, 12.457, 10.486], [3.544, 6.147, 0.449], [10.155, 9.123, 4.812], [12.688, 7.263, 2.795], [5.511, 11.904, 1.745], [10.66, 2.198, 8.638], [5.969, 6.312, 4.921], [6.311, 3.779, 1.87], [8.551, 12.37, 3.607], [6.69, 7.54, 1.778], [10.838, 4.341, 1.741], [11.039, 1.57, 4.155], [2.412, 11.743, 5.444], [10.46, 5.427, 5.194], [12.829, 0.837, 11.443]]}}, "structure_relaxed_by_dft": {"cubic_cell_side_angstrom": 13.418, "positions_angstrom": {"As": [[2.793, 4.033, 0.389], [1.141, 4.46, 11.969], [9.396, 5.688, 3.02], [10.17, 8.338, 0.747], [6.778, 12.928, 9.199], [0.89, 12.449, 7.086], [8.738, 2.536, 10.737], [11.996, 7.599, 4.96], [8.072, 9.117, 1.914], [8.86, 0.573, 12.225], [5.736, 5.168, 7.017], [2.27, 3.289, 10.101], [2.177, 6.711, 11.624], [0.462, 0.384, 1.663], [6.19, 12.565, 3.911], [11.328, 10.437, 1.452], [12.02, 2.869, 10.351], [7.473, 6.681, 11.741], [0.05, 8.838, 10.042], [4.658, 8.356, 9.804], [9.745, 2.367, 2.054], [4.364, 6.09, 3.806], [0.026, 9.568, 2.482], [3.367, 13.417, 9.468], [11.518, 6.442, 8.997], [11.757, 10.176, 8.749], [4.733, 11.108, 6.938], [13.256, 10.248, 6.73], [7.382, 10.146, 13.153], [7.394, 3.436, 0.066], [0.756, 9.216, 0.131], [6.633, 1.955, 9.596], [2.918, 0.426, 1.187], [10.33, 12.409, 6.605], [11.801, 11.308, 5.0], [2.714, 8.253, 5.84], [5.884, 8.122, 12.896], [3.054, 11.501, 1.995], [7.583, 2.428, 7.348], [8.168, 3.57, 3.605], [9.124, 0.518, 4.968], [0.988, 2.119, 3.396]], "Se": [[3.242, 1.295, 3.431], [2.885, 5.803, 5.714], [6.973, 7.684, 9.587], [2.656, 1.289, 11.364], [12.616, 10.897, 12.811], [3.804, 6.129, 9.915], [13.022, 2.049, 0.167], [6.598, 1.202, 12.944], [0.357, 2.827, 8.702], [12.2, 0.44, 6.984], [11.956, 7.35, 11.202], [3.926, 8.495, 3.84], [1.592, 11.773, 9.327], [4.834, 8.622, 7.327], [2.881, 10.348, 13.303], [7.978, 4.74, 7.879], [1.201, 4.197, 2.184], [6.721, 10.884, 5.548], [4.991, 12.129, 10.669], [5.404, 2.86, 6.35], [5.957, 4.719, 12.006], [10.384, 8.352, 8.037], [0.366, 7.014, 8.443], [9.391, 9.31, 12.092], [8.587, 12.273, 10.568], [3.128, 6.445, 0.416], [10.435, 9.381, 4.382], [12.959, 7.239, 2.761], [5.466, 11.437, 1.886], [10.288, 1.925, 8.995], [6.511, 6.205, 4.969], [6.24, 3.595, 2.188], [8.459, 12.511, 3.096], [6.655, 7.153, 1.549], [10.906, 4.413, 1.641], [11.017, 1.598, 4.0], [3.05, 11.197, 5.338], [10.572, 5.702, 5.14], [12.295, 0.827, 11.656]]}}, "run_times": ["a learned potential's quench at 0.5 K/ps in LAMMPS, 4 melts to a run, 4 runs (400 atoms): 7,286 to 7,372 s each on 4 vCPUs (Intel Xeon).", "a learned potential's quench of 6 small cells in LAMMPS (81 atoms): 247 s on 4 vCPUs (Intel Xeon).", "r²SCAN-D3 relaxation, 6 runs (80 to 81 atoms): 125 to 419 s each on 16 vCPUs (AMD EPYC).", "r²SCAN-D3 single point, 6 runs (80 to 81 atoms): 9 to 20 s each on 16 vCPUs (AMD EPYC, Intel Xeon).", "HSE06 single point, 6 runs (80 to 81 atoms): 29 to 55 s each on 16 vCPUs (AMD EPYC, Intel Xeon)."]}